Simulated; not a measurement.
{"formula": "Ce6ZnSi2S14", "space_group": "P3", "property": "magnetic ordering temperature, exchange couplings and magnons", "method": {"name": "r²SCAN fit to collinear orders' energies, with a classical Monte Carlo", "program": "The DFT code and UppASD 6.0.2", "known_error": "Our tests had too few crystals with such spins to give its error."}, "notes": ["These values belong to the calculated collinear order, which may well not be the real one, and another order would have others.", "The couplings are from the energies of collinear orders, with the relaxed crystal held. 51 runs were made, in cells of up to 46 atoms. The k-meshes have 18 to 36 points.", "The Curie–Weiss temperature is much rougher than an ordering temperature, and can have the wrong sign where couplings compete.", "With the same couplings, quantum spins S would have mean-field and Curie–Weiss temperatures (S + 1)/S times as large as these classical ones.", "An element's sites are numbered as they come in the structure.", "The remaining notes are on the crystal's structure and ground state.", "r²SCAN leaves the 4f electron of trivalent Ce at the Fermi level, which can make an insulator a metal. A partly filled 4f shell has several states in r²SCAN, and a calculation can end in one that is up to 0.1 eV per atom above the lowest.", "r²SCAN can choose the wrong magnetic order, or give one to a crystal that really has none."], "caution": "Some of these results are doubtful; see the notes after them.", "values": {"curie_temperature_K": null}, "structure": {"cell": {"a": 10.241, "c": 5.763}, "sites": [["Ce", "3d", 0.1248, 0.3558, 0], ["Ce", "3d", 0.357, 0.2309, 0.4963], ["Zn", "1a", 0, 0, 0.7531], ["Si", "1b", "1/3", "2/3", 0.4163], ["Si", "1c", "2/3", "1/3", 0.909], ["S", "1b", "1/3", "2/3", 0.7801], ["S", "1c", "2/3", "1/3", 0.2734], ["S", "3d", 0.0857, 0.2426, 0.5271], ["S", "3d", 0.1135, 0.5889, 0.276], ["S", "3d", 0.2438, 0.16, 1.0039], ["S", "3d", 0.5251, 0.1132, 0.7702]], "relaxed_in": "r²SCAN", "starting_structure": "a guess, made by putting other elements into another crystal's structure, and relaxing or resizing it with learned potentials"}, "ground_state": {"method": "r²SCAN", "program": "dft", "energy_above_hull_meV_per_atom": 0, "magnetic_order": "ferromagnetic", "kind_of_order_is_decided_in_this_method": false}, "notes_on_the_results": {"notes": ["Those differ slightly, which adds to the error of any difference between the runs, and can by itself fail a check.", "The fit is too poor for any of the figures below to be given as a value. Such a misfit comes from couplings of more than two spins, from orbitals that are filled differently in different orders, or from longer couplings than could be fitted.", "They are fitted to E = −Σ J e·e over pairs of unit vectors, so a positive J favours parallel spins. There are 7 couplings, out to 5.5 Å, which take in those of longer bonds. Of the couplings, 1 is too small to tell from none, and taken as none. The fit misses the energies by 0.10 meV per spin, where those energies span 1.1 meV per spin. The spins are Ce1 1.0 and Ce2 1.0 μB, by the orders' net moments. Spin–orbit coupling is left out, and the functional describes the f moments of Ce badly, so what follows may be far from the truth.", "The chief couplings in meV, each with the first atom's number of such neighbours: Ce1–Ce2 +0.24 (1 at 4.30 Å), +0.20 (1 at 4.30 Å), +0.14 (2 at 4.33 Å); Ce2–Ce2 +0.11 (2 at 4.85 Å); Ce1–Ce1 +0.16 (2 at 4.87 Å).", "All of one atom's couplings add up to: Ce1 +1.05, Ce2 +0.95 meV.", "In the model this order is stable against every small turn, so no spiral, canting or other order lies lower.", "In a classical Monte Carlo (UppASD) it orders at 2.7 K, against 3.9 K in mean field. The Curie–Weiss temperature is +3.9 K for these classical spins.", "Magnons, by UppASD's linear spin-wave theory without anisotropy: their band is 3.7 meV wide, and the stiffness D of ħω = Dq² is 6.4 meV Å². That is an exchange stiffness A of 0.03 pJ/m.", "The remaining notes are on the crystal's structure and ground state.", "The magnetic order is undecided, since the lowest states are too close to rank with confidence.", "The gap depends on the order: in r²SCAN and on the same k-points, another state, with opposed spins and no net moment, has a gap that is 0.05 eV wider.", "Beside the open 4f shell of trivalent Ce, the gap in r²SCAN usually opens at the 4f levels, and one of this size was typically a third of HSE06's in our tests."]}, "run_times": {"this_property": ["r²SCAN single point, 5 runs (spin-polarised): from 4.8 min (23 atoms, 36 k-points) to 32 min (46 atoms, 18 k-points) on 16 vCPUs, summing to 73 min.", "r²SCAN single point, 46 runs (spin-polarised): from 45 s (23 atoms, 36 k-points) to 4.9 min (46 atoms, 18 k-points) on 16 vCPUs, summing to 1.7 h.", "UppASD, classical Heisenberg Monte Carlo temperature scan with the model's ground state and spin waves (6 spins and 18 couplings per cell, supercells of some thousands of spins): 21 s on 16 vCPUs (AMD EPYC).", "Together these used 47 vCPU-hours."]}}